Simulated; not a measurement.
{"material": "Fm-3m Cu(111) on P3₁21 BeF₂(10-10)", "family": "metals on semiconductors and insulators", "design": {"substrate": "BeF2", "film": "Cu", "fit": 1}, "method": "One abrupt interface between two stoichiometric slabs in vacuum, at 0 K, with the film strained to the substrate. Indices are on the axes of each space group's standard setting. Each crystal was relaxed beforehand in r²SCAN+rVV10 in VASP. The learned potential PET-MAD ranked its faces and endings, and with D3 chose the arrangement, and but for magnetic metals and some other magnets set the film's thinning and inner displacements and each slab's far face, which DFT holds as they are. r²SCAN+rVV10 in our DFT code (PAW, 480 eV, dipole correction) relaxed up to 6 Å on each side of the interface, and the same atoms of each slab alone, for up to three pairs of endings. The values are those of the pair whose joined cell has the lowest energy in that DFT, once their unlike far faces are allowed for. The joined cells have the same atoms, and what one far face costs more than another is taken from single points of the same method, on slabs as wide as one repeat of the ending, which have those far faces, as the potential relaxed them, under the same top. Band edges are those of the unstrained bulk crystals in HSE06, plus any spin–orbit shift, lined up by the atoms' potentials in each slab's middle, and followed to the interface along any field there.", "check_against_measurements": {"summary": "The barriers were compared with published measurements on 249 pairs, whatever face was measured and with a pair's two barriers related by its measured gap, and were 0.45 eV off for electrons and 0.53 for holes (root mean square), with the largest misses on wide gaps. Their differences between two substrates under one metal beat predicting none, though for electrons only narrowly without the gaps of over 5 eV, but those between two metals on one substrate didn't: they were 0.44 eV off against 0.38, though 70% of those measured at 0.2 eV or more had the right sign. The works were compared with those of 62 pairs, mostly from liquid drops on ceramics or glass and then raised by 28% (the median by which the solid metals' calculated surface energies exceed their liquids' measured surface tensions), and were 0.76 J/m² too high on average, most of all on nitrides, SiC and diamond, and their differences were worse than predicting none (1.04 against 0.54 J/m²). The dipole is unchecked. Where two metals' barriers were calculated to differ by 0.65 eV or more, the measured difference was typically a third of that, so a ranking of metals is the calculation's, and may not hold in real contacts. The 25 electron barriers that were calculated at 0.6 eV or less, with 1.5 eV or more for holes, were 0.5 eV too low on average. About a fifth of the library was added after this comparison: most of its magnets, ordered alloys and semimetals, every crystal of over 24 atoms, and those with Pr, Nd or a noble gas. Eleven electron barriers with those metals, seven of them Cr's, were then 0.77 eV off, or 0.43 without Cr on BN, which was 2.2 eV too low. Three more were stopped unfinished.", "properties": {"electron barrier": {"bar": "missed, with an error in a change of substrate of 0.63 eV, against a bar of 0.40 and 1.31 for predicting no change", "least_change_taken_as_resolved": "0.65 eV"}, "hole barrier": {"bar": "missed, with an error in a change of substrate of 0.80 eV, against a bar of 0.40 and 1.71 for predicting no change", "least_change_taken_as_resolved": "0.8 eV"}}, "failed": {"a barrier's change between two metals on one substrate": "an error of 0.44 eV, against a bar of 0.40 and 0.38 for predicting no change", "work of separation": "an error in a change of 1.04 J/m², against a bar of 0.45 and 0.54 for predicting no change"}}, "known_limit": "Against measurements of liquid metals on crystals with a gap, this method's works of separation did worse than predicting no change. They are those of ideal, clean faces, and can be many times the measured ones, above all on diamond, SiC and nitrides.", "warnings": ["Nothing tests how far the two crystals would react in time, or whether this interface could be grown. Other faces, endings or oxygen contents can give very different values."], "caution": "Some of these results are doubtful; see the notes after them.", "substrate": {"formula": "BeF2", "space_group": "P3_121", "lattice_lengths_A": [4.613, 4.613, 5.093], "face": "(10-10)", "cells_in_the_ending": 1, "outer_planes_before_relaxing": "F, Be at 0.5 Å, F at 1.0 Å, F at 1.6 Å", "on_the_relaxed_bare_face": "each element's outermost atom lies at a depth of 0.0 Å for F and 0.8 Å for Be", "hse06_gap_eV": 11.07, "r2scan_rvv10_gap_without_spin_orbit_coupling_eV": 9.47, "spin_orbit_coupling_included": false, "bare_ionisation_energy_eV": null, "bare_electron_affinity_eV": null}, "film": {"formula": "Cu", "space_group": "Fm-3m", "lattice_lengths_A": [3.569, 3.569, 3.569], "face": "(111)", "cells_in_the_ending": 1, "outer_planes_before_relaxing": "Cu, Cu at 2.1 Å", "note": "The lattice lengths are the unstrained crystal's, and the bare levels the strained film's.", "bare_work_function_eV": 4.93}, "fit": "13 cells of Cu(111) on 3 of BeF₂(10-10), with [1-32] along [1-21-3], in 70.5 Å² and 213 atoms; the film is strained by +2.9% and −4.5% in the plane and +0.7% along its normal", "values": {"electron_barrier_eV": 4.01, "hole_barrier_eV": 7.05, "work_of_separation_J_per_m2": null, "shortest_distance_across_A": 2.18, "interface_dipole_eV": null}, "standard_errors": {}, "definitions": {"electron_barrier_eV": "The substrate's conduction edge less the Fermi level.", "hole_barrier_eV": "The Fermi level less the substrate's valence edge.", "work_of_separation_J_per_m2": "The energy to part the interface into two relaxed slabs, with the film still strained.", "shortest_distance_across_A": "The shortest distance between an atom of the substrate and one of the film.", "interface_dipole_eV": "How far joining raises the film's levels against the substrate's, from where a common vacuum level puts them."}, "search": ["BeF₂ ends, before relaxing and in one cell of its face, in F, Be at 0.5 Å, F at 1.0 Å, F at 1.6 Å"], "other_endings": null, "bonding": "shortest distance across 2.18 Å (Cu–F, the film's atom first); contacts within 1.17 times their covalent radii and 0.7 Å of both atoms' shortest: Cu–F 1.4 per nm² at 2.18 Å", "structure": {"cell_A": [[4.613, 5.093, 0.0], [-9.226, 5.093, 0.0], [0.0, 0.0, 44.8]], "symbols": "F F Be Be F F F Be F F F Be Be F F F Be F F F Be Be F F F Be F F F Be Be F F F Be F F F Be Be F F F Be F F F Be Be F F F Be F F F Be Be F F F Be F F F Be Be F F F Be F F F Be Be F F F Be F F F Be Be F F F Be F F F Be Be F F F Be F F F Be Be F F F Be F F F Be Be F F F Be F F F Be Be F F F Be F F F Be Be F F F Be F Cu Cu Cu Cu Cu Cu Cu Cu Cu Cu Cu Cu Cu Cu Cu Cu Cu Cu Cu Cu Cu Cu Cu Cu Cu Cu Cu Cu Cu Cu Cu Cu Cu Cu Cu Cu Cu Cu Cu Cu Cu Cu Cu Cu Cu Cu Cu Cu Cu Cu Cu Cu Cu Cu Cu Cu Cu Cu Cu Cu Cu Cu Cu Cu Cu Cu Cu Cu Cu Cu Cu Cu Cu Cu Cu Cu Cu Cu", "substrate_atoms": 135, "positions_from_the_learned_potential_A": [[-3.47, 6.58, 6.77], [-6.98, 4.19, 6.92], [-5.82, 3.61, 7.62], [-3.34, 5.34, 7.49], [-4.67, 4.52, 7.75], [-1.2, 7.48, 8.46], [-2.79, 5.57, 8.98], [-2.09, 6.8, 9.55], [-3.05, 7.91, 10.04], [-1.21, 6.3, 10.72], [-4.99, 3.95, 11.17], [-3.56, 8.49, 11.38], [-1.25, 5.11, 11.72], [-7.3, 4.56, 11.92], [-3.53, 7.32, 12.41], [-0.7, 5.62, 13.06], [-4.42, 6.79, 13.55], [-0.7, 7.96, 14.04], [-3.53, 6.26, 14.7], [-2.69, 9.02, 15.18], [-5.86, 3.4, 15.38], [-3.56, 5.09, 15.72], [-4.99, 4.56, 15.91], [-1.22, 7.32, 16.4], [-3.01, 5.62, 17.06], [-2.11, 6.79, 17.55], [-3.01, 7.96, 18.03], [-1.22, 6.26, 18.69], [-4.99, 3.93, 19.18], [-3.56, 8.49, 19.37], [-1.25, 5.09, 19.71], [-7.3, 4.56, 19.91], [-3.53, 7.32, 20.39], [-0.7, 5.61, 21.08], [-4.43, 6.79, 21.51], [-0.72, 7.94, 22.03], [-3.55, 6.29, 22.71], [-2.74, 9.02, 23.09], [-5.9, 3.43, 23.31], [-3.62, 5.08, 23.65], [-5.05, 4.6, 23.86], [-1.35, 7.38, 24.41], [-3.06, 5.62, 25.03], [-2.57, 7.03, 25.22], [-3.42, 8.1, 25.72], [1.14, 1.49, 6.77], [2.24, 4.19, 6.92], [-5.82, 8.71, 7.62], [-7.96, 5.34, 7.49], [-4.67, 9.61, 7.75], [-5.81, 7.48, 8.46], [-7.4, 5.57, 8.98], [-6.71, 6.8, 9.55], [1.56, 2.82, 10.04], [-5.82, 6.3, 10.72], [-4.99, 9.04, 11.17], [1.05, 3.39, 11.38], [-5.87, 5.11, 11.72], [1.93, 4.56, 11.92], [1.08, 2.23, 12.41], [-5.31, 5.62, 13.06], [0.2, 1.7, 13.55], [-5.31, 7.96, 14.04], [-8.14, 6.26, 14.7], [1.93, 3.93, 15.18], [-5.86, 8.49, 15.38], [-8.17, 5.09, 15.72], [-4.99, 9.66, 15.91], [-5.84, 7.32, 16.4], [-7.62, 5.62, 17.06], [-6.72, 6.79, 17.55], [1.6, 2.86, 18.03], [-5.84, 6.26, 18.69], [-4.99, 9.02, 19.18], [1.05, 3.4, 19.37], [-5.86, 5.09, 19.71], [1.93, 4.56, 19.91], [1.08, 2.23, 20.39], [-5.31, 5.61, 21.07], [0.19, 1.7, 21.51], [-5.33, 7.94, 22.04], [1.09, 1.21, 22.7], [1.89, 3.93, 23.07], [-5.89, 8.55, 23.31], [-8.21, 5.08, 23.63], [-5.04, 9.71, 23.85], [-5.94, 7.43, 24.45], [-7.61, 5.6, 25.0], [-7.17, 7.03, 25.2], [1.11, 2.94, 25.67], [1.14, 6.58, 6.77], [-2.37, 4.19, 6.92], [-1.2, 3.61, 7.62], [1.27, 5.34, 7.49], [-0.05, 4.52, 7.75], [-1.2, 2.39, 8.46], [1.82, 5.57, 8.98], [-2.09, 1.71, 9.55], [-3.05, 2.82, 10.04], [-1.21, 1.2, 10.72], [-0.38, 3.95, 11.17], [-3.56, 3.39, 11.38], [3.36, 5.11, 11.72], [-2.69, 4.56, 11.92], [-3.53, 2.23, 12.41], [-0.7, 0.53, 13.06], [0.2, 6.79, 13.55], [-0.7, 2.86, 14.04], [1.08, 6.26, 14.7], [-2.69, 3.93, 15.18], [-1.25, 3.4, 15.38], [1.05, 5.09, 15.72], [-0.38, 4.56, 15.91], [-1.22, 2.23, 16.4], [1.6, 5.62, 17.06], [-2.11, 1.7, 17.55], [-3.01, 2.86, 18.03], [-1.22, 1.17, 18.69], [-0.38, 3.93, 19.18], [-3.56, 3.4, 19.37], [3.36, 5.09, 19.71], [-2.69, 4.56, 19.91], [-3.53, 2.23, 20.39], [-0.7, 0.52, 21.07], [0.19, 6.79, 21.51], [-0.73, 2.83, 22.07], [1.07, 6.3, 22.72], [-2.73, 3.94, 23.13], [-1.29, 3.44, 23.35], [1.02, 5.06, 23.63], [-0.42, 4.61, 23.87], [-1.36, 2.34, 24.49], [1.64, 5.54, 25.01], [-2.57, 1.88, 25.23], [-3.56, 2.83, 25.73], [-8.32, 5.09, 38.03], [-6.93, 4.57, 35.99], [-3.42, 8.76, 33.95], [-8.07, 5.11, 31.9], [-6.71, 4.57, 29.85], [-3.17, 8.76, 27.76], [-5.84, 5.48, 38.03], [-4.45, 4.97, 35.99], [-5.55, 4.06, 33.95], [-5.59, 5.49, 31.9], [-4.19, 4.98, 29.88], [-5.3, 4.09, 27.85], [1.62, 6.65, 38.03], [-1.61, 1.05, 35.99], [1.9, 5.24, 33.95], [-2.74, 1.58, 31.9], [-1.35, 1.06, 29.88], [2.18, 5.27, 27.83], [-0.51, 1.95, 38.03], [0.87, 1.44, 35.99], [-0.23, 0.53, 33.95], [-0.26, 1.97, 31.91], [1.13, 1.47, 29.85], [0.02, 0.53, 27.83], [1.97, 2.35, 38.03], [-5.87, 6.92, 35.99], [-6.97, 6.02, 33.95], [-7.0, 7.46, 31.91], [-5.61, 6.94, 29.88], [-6.7, 6.03, 27.85], [-4.77, 7.83, 38.03], [-3.39, 7.32, 35.99], [-4.48, 6.41, 33.95], [-4.52, 7.85, 31.91], [-3.13, 7.34, 29.87], [-4.25, 6.4, 27.86], [-4.42, 3.52, 38.03], [-3.03, 3.01, 35.99], [0.48, 7.19, 33.95], [-4.16, 3.54, 31.92], [-2.78, 3.02, 29.86], [0.73, 7.22, 27.78], [-1.93, 3.91, 38.03], [-0.55, 3.4, 35.99], [-1.64, 2.49, 33.95], [-1.68, 3.93, 31.9], [-0.28, 3.42, 29.85], [-1.38, 2.49, 27.86], [0.55, 4.3, 38.03], [1.94, 3.79, 35.99], [0.84, 2.88, 33.95], [0.81, 4.33, 31.9], [2.17, 3.8, 29.84], [1.08, 2.9, 27.76], [3.04, 4.7, 38.03], [-4.81, 9.28, 35.99], [-5.9, 8.37, 33.95], [3.29, 4.71, 31.89], [-4.54, 9.28, 29.85], [-5.67, 8.37, 27.85], [-3.35, 5.87, 38.03], [-1.97, 5.36, 35.99], [-3.06, 4.45, 33.95], [-3.1, 5.89, 31.91], [-1.71, 5.36, 29.89], [-2.78, 4.49, 27.84], [-0.87, 6.26, 38.03], [0.52, 5.75, 35.99], [-0.58, 4.84, 33.95], [-0.61, 6.28, 31.9], [0.78, 5.78, 29.84], [-0.33, 4.87, 27.84], [-2.29, 8.22, 38.03], [-0.9, 7.71, 35.99], [-2.0, 6.8, 33.95], [-2.03, 8.24, 31.91], [-0.63, 7.73, 29.87], [-1.73, 6.8, 27.89]], "relaxed_positions_A": [[-3.47, 6.58, 6.77], [-6.98, 4.19, 6.92], [-5.82, 3.61, 7.62], [-3.34, 5.34, 7.49], [-4.67, 4.52, 7.75], [-1.2, 7.48, 8.46], [-2.79, 5.57, 8.98], [-2.09, 6.8, 9.55], [-3.05, 7.91, 10.04], [-1.21, 6.3, 10.72], [-4.99, 3.95, 11.17], [-3.56, 8.49, 11.38], [-1.25, 5.11, 11.72], [-7.3, 4.56, 11.92], [-3.53, 7.32, 12.41], [-0.7, 5.62, 13.06], [-4.42, 6.79, 13.55], [-0.7, 7.96, 14.04], [-3.53, 6.26, 14.7], [-2.69, 9.02, 15.18], [-5.86, 3.4, 15.38], [-3.56, 5.09, 15.72], [-4.99, 4.56, 15.91], [-1.22, 7.32, 16.4], [-3.01, 5.62, 17.06], [-2.11, 6.79, 17.55], [-3.01, 7.96, 18.03], [-1.22, 6.26, 18.69], [-4.99, 3.93, 19.18], [-3.56, 8.49, 19.37], [-1.25, 5.09, 19.71], [-7.3, 4.56, 19.91], [-3.53, 7.32, 20.39], [-0.68, 5.61, 21.05], [-4.41, 6.79, 21.54], [-0.71, 7.93, 22.03], [-3.53, 6.27, 22.7], [-2.71, 9.03, 23.06], [-5.9, 3.41, 23.34], [-3.59, 5.07, 23.68], [-5.04, 4.59, 23.84], [-1.36, 7.38, 24.42], [-3.04, 5.62, 25.02], [-2.53, 7.03, 25.32], [-3.45, 8.12, 25.61], [1.14, 1.49, 6.77], [2.24, 4.19, 6.92], [-5.82, 8.71, 7.62], [-7.96, 5.34, 7.49], [-4.67, 9.61, 7.75], [-5.81, 7.48, 8.46], [-7.4, 5.57, 8.98], [-6.71, 6.8, 9.55], [1.56, 2.82, 10.04], [-5.82, 6.3, 10.72], [-4.99, 9.04, 11.17], [1.05, 3.39, 11.38], [-5.87, 5.11, 11.72], [1.93, 4.56, 11.92], [1.08, 2.23, 12.41], [-5.31, 5.62, 13.06], [0.2, 1.7, 13.55], [-5.31, 7.96, 14.04], [-8.14, 6.26, 14.7], [1.93, 3.93, 15.18], [-5.86, 8.49, 15.38], [-8.17, 5.09, 15.72], [-4.99, 9.66, 15.91], [-5.84, 7.32, 16.4], [-7.62, 5.62, 17.06], [-6.72, 6.79, 17.55], [1.6, 2.86, 18.03], [-5.84, 6.26, 18.69], [-4.99, 9.02, 19.18], [1.05, 3.4, 19.37], [-5.86, 5.09, 19.71], [1.93, 4.56, 19.91], [1.08, 2.23, 20.39], [-5.3, 5.62, 21.05], [0.2, 1.7, 21.54], [-5.32, 7.93, 22.04], [1.1, 1.19, 22.68], [1.91, 3.93, 23.05], [-5.88, 8.53, 23.34], [-8.17, 5.07, 23.66], [-5.02, 9.71, 23.82], [-5.93, 7.43, 24.45], [-7.57, 5.6, 24.99], [-7.11, 7.01, 25.32], [1.12, 2.95, 25.59], [1.14, 6.58, 6.77], [-2.37, 4.19, 6.92], [-1.2, 3.61, 7.62], [1.27, 5.34, 7.49], [-0.05, 4.52, 7.75], [-1.2, 2.39, 8.46], [1.82, 5.57, 8.98], [-2.09, 1.71, 9.55], [-3.05, 2.82, 10.04], [-1.21, 1.2, 10.72], [-0.38, 3.95, 11.17], [-3.56, 3.39, 11.38], [3.36, 5.11, 11.72], [-2.69, 4.56, 11.92], [-3.53, 2.23, 12.41], [-0.7, 0.53, 13.06], [0.2, 6.79, 13.55], [-0.7, 2.86, 14.04], [1.08, 6.26, 14.7], [-2.69, 3.93, 15.18], [-1.25, 3.4, 15.38], [1.05, 5.09, 15.72], [-0.38, 4.56, 15.91], [-1.22, 2.23, 16.4], [1.6, 5.62, 17.06], [-2.11, 1.7, 17.55], [-3.01, 2.86, 18.03], [-1.22, 1.17, 18.69], [-0.38, 3.93, 19.18], [-3.56, 3.4, 19.37], [3.36, 5.09, 19.71], [-2.69, 4.56, 19.91], [-3.53, 2.23, 20.39], [-0.69, 0.53, 21.05], [0.2, 6.78, 21.54], [-0.72, 2.83, 22.07], [1.09, 6.28, 22.7], [-2.7, 3.95, 23.11], [-1.27, 3.42, 23.38], [1.05, 5.06, 23.67], [-0.4, 4.6, 23.85], [-1.34, 2.32, 24.48], [1.69, 5.55, 25.0], [-2.51, 1.88, 25.34], [-3.56, 2.86, 25.61], [-8.33, 5.08, 38.07], [-6.94, 4.56, 36.03], [-3.43, 8.75, 33.99], [-8.08, 5.11, 31.92], [-6.69, 4.58, 29.87], [-3.15, 8.76, 27.77], [-5.84, 5.47, 38.07], [-4.46, 4.96, 36.03], [-5.56, 4.05, 33.99], [-5.6, 5.5, 31.92], [-4.19, 4.98, 29.89], [-5.29, 4.08, 27.85], [1.61, 6.65, 38.07], [-1.62, 1.04, 36.03], [1.89, 5.23, 33.99], [-2.75, 1.58, 31.93], [-1.34, 1.06, 29.89], [2.19, 5.28, 27.83], [-0.52, 1.94, 38.07], [0.86, 1.43, 36.03], [-0.23, 0.52, 33.99], [-0.26, 1.98, 31.93], [1.13, 1.47, 29.86], [0.03, 0.54, 27.83], [1.96, 2.34, 38.07], [-5.88, 6.92, 36.03], [-6.98, 6.01, 33.99], [-7.01, 7.46, 31.93], [-5.6, 6.95, 29.9], [-6.69, 6.04, 27.86], [-4.78, 7.82, 38.07], [-3.4, 7.31, 36.03], [-4.49, 6.4, 33.99], [-4.52, 7.86, 31.94], [-3.13, 7.34, 29.88], [-4.24, 6.41, 27.86], [-4.43, 3.51, 38.07], [-3.04, 3.0, 36.03], [0.48, 7.18, 33.99], [-4.16, 3.54, 31.94], [-2.77, 3.03, 29.88], [0.74, 7.22, 27.8], [-1.94, 3.9, 38.07], [-0.56, 3.39, 36.03], [-1.65, 2.48, 33.99], [-1.68, 3.93, 31.93], [-0.27, 3.42, 29.86], [-1.38, 2.49, 27.86], [0.54, 4.29, 38.07], [1.93, 3.78, 36.03], [0.83, 2.87, 33.99], [0.8, 4.33, 31.93], [2.18, 3.81, 29.86], [1.1, 2.9, 27.77], [3.03, 4.69, 38.07], [-4.81, 9.27, 36.03], [-5.91, 8.36, 33.99], [3.28, 4.71, 31.92], [-4.54, 9.29, 29.86], [-5.66, 8.37, 27.84], [-3.36, 5.86, 38.07], [-1.98, 5.35, 36.03], [-3.07, 4.44, 33.99], [-3.1, 5.89, 31.94], [-1.7, 5.37, 29.91], [-2.77, 4.49, 27.85], [-0.88, 6.25, 38.07], [0.51, 5.74, 36.03], [-0.59, 4.83, 33.99], [-0.62, 6.29, 31.93], [0.78, 5.78, 29.86], [-0.32, 4.87, 27.84], [-2.3, 8.21, 38.07], [-0.91, 7.7, 36.03], [-2.01, 6.79, 33.99], [-2.04, 8.24, 31.93], [-0.62, 7.74, 29.89], [-1.72, 6.81, 27.89]], "largest_force_eV_per_A": 0.056}, "notes_on_the_results": {"warnings": ["The comparison with measurements ranked the pairs of endings by their works of separation less the learned potential's costs of cutting their faces, and wasn't repeated with this ranking."], "why_null": "Values of bare_ionisation_energy_eV, bare_electron_affinity_eV, work_of_separation_J_per_m2, interface_dipole_eV and other_endings that aren't known to be sound are left out."}, "run_times": ["structure search with the learned potential PET-MAD and D3 (213 atoms): 761 s on 16 vCPUs (AMD EPYC).", "r²SCAN+rVV10 potentials and edges of a bulk crystal in our DFT code (9 atoms): 5 s on 16 vCPUs (AMD EPYC).", "HSE06 band edges of a bulk crystal in our DFT code (9 atoms): 9 s on 16 vCPUs (AMD EPYC).", "r²SCAN+rVV10 relaxation of a slab in our DFT code, 5 runs (78 to 213 atoms): 161 to 2,291 s each on 16 vCPUs (Intel Xeon).", "r²SCAN+rVV10 single point of a slab in our DFT code, 2 runs (213 atoms): 407 to 447 s each on 60 vCPUs (Intel Xeon).", "r²SCAN+rVV10 single point of a slab in our DFT code, 3 runs (78 to 135 atoms): 112 to 244 s each on 16 vCPUs (Intel Xeon).", "r²SCAN+rVV10 single points of two or three slabs that differ in their far faces, for the ranking, in our DFT code (45 to 54 atoms): 130 s on 16 vCPUs (Intel Xeon).", "HSE06 band edges of BeF₂, at listed points and over the zone, in our DFT code (9 atoms): 12 s on 16 vCPUs (AMD EPYC)."]}